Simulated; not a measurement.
{"property": "nucleation of a metal on a surface: a small cluster, flat against heaped", "metal": "Sn", "atoms": 2, "substrate": "W(110)", "series": ["Sn clusters on W(110), by the number of atoms", "Clusters of 2 atoms on W(110), by the metal", "Clusters of 2 Sn atoms, by the substrate"], "slab": "The slab was cut from the bulk crystal, and its lowest 48 atoms are held. Its cell has 96 atoms.", "method": "Plane-wave PAW DFT, with a dipole correction, a 3×3 k-mesh and 0.15 eV of Gaussian smearing, from which the energies are extrapolated to none. r²SCAN+rVV10 (cutoff 450 eV) chose the structures. RPBE (420 eV) and PBEsol (420 eV) relaxed those again wherever they give a value, with no wider search. Each of these has its own lattice constant. In the DFT code each final energy had a search for lower electronic states with collinear spins, which doesn't try every magnetic order. There is no spin–orbit, zero-point or thermal term, and no vibrations were calculated. The free atom is in each method's lowest state, which needn't be the real atom's.", "search": "The learned potentials PET-MAD-S v1.6.0 and PET-OMat-S v1.0.0 (with D3) relaxed 200 random, grown and altered starts, and any that split or came within 4.3 Å of its periodic image was dropped. r²SCAN+rVV10 at 450 eV on a 2×2 k-mesh shifted off Γ began to relax 6 of their low structures, and went on with 3, of which 1 had the full settings. A potential also chose some of the relaxations' steps, but every structure here ends on DFT's own forces (at most 0.06 eV/Å, or 0.08 in the other relaxed methods).", "definitions": "A cluster is heaped if an atom sits on top of others, or stands over 1.2 Å above one and clearly further from the slab, so an upright one counts. Any other is called flat, and can be tilted, puckered or even three-dimensional. Either may be a saddle. One under which a bond of the slab has parted counts apart, as reacted. Reactions, alloying and defects weren't searched for. But for their difference, the energies are of the lower of flat and heaped, and a positive binding is a gain.", "known_errors": "This method missed our own marks against measurements. In r²SCAN+rVV10, dimers' binding on metals had a median error of 47% (0.09 eV; always guessing the measured median gives 34%), too strong in 6 of 14, with the right sign in 10 of 11 changes over 0.1 eV. Lone atoms' binding, nearly all on metals, had a median error of 26% (0.53 eV; always guessing the measured median gives 15%), too strong in 21 of 26, with the right sign in 48 of 62 changes over 0.1 eV. Whether the flat cluster of six is the lower gave the observed wetting in 50 of 59 pairs, and wrongly said 'wets' in 9 and 'does not wet' in 0, while guessing that metals alone are wetted gets 50. No nitride, silica or passivated face was among these. A search of twice the effort from another seed, on 25 random pairs of this sort, ended over 0.1 eV lower for 8 of 129 structures and as much higher for 1 (by at most 1.2 eV, or 11% of that one's binding against free atoms). It found 6 forms that the first hadn't, and missed 3. With a denser mesh (and a metal one layer thicker) or a wider sheet, the binding per atom of 12 clusters of four against free atoms moved by at most 0.09 eV (2%). Heaped less flat moved by at most 0.11 eV (10% of its mean size), but for one case whose new search missed the lowest heap, by 2.0 eV.", "doubts": ["Some of these results are doubtful; see the notes after them."], "energies_eV": {"binding per atom, against lone adatoms": {"r²SCAN+rVV10": 0.12, "RPBE": 0.1, "PBEsol": 0.13}, "binding of the last atom, against a lone adatom": {"r²SCAN+rVV10": 0.24, "RPBE": 0.2, "PBEsol": 0.27}, "binding per atom, against free atoms": {"r²SCAN+rVV10": 4.81, "RPBE": 3.99, "PBEsol": 4.86}}, "agreement_on_the_sign": {"binding per atom, against lone adatoms": "all 3 methods agree"}, "forms_not_found": {"heaped": "Of the heaped structures that r²SCAN+rVV10 followed, 2 became flat."}, "structures_in_r²SCAN+rVV10": {"surface_cell_ang": [[10.95, -7.74], [7.3, 10.33]], "flat": {"shape": "a line", "raised_atoms": 0, "distances_between_neighbours_ang": [2.97], "each_atom's_nearest_in_the_slab_ang": ["W 2.75, W 2.85, W 3.10", "W 2.75, W 2.85, W 3.11"], "heights_over_the_clean_slab's_highest_atom_but_H_ang": [2.28, 2.28], "largest_move_of_a_slab_atom_but_H_ang": 0.1, "bader_charge_e": -0.08, "atoms'_Hirshfeld_moments_muB": [0.0, 0.0], "moment_of_the_cell_muB": 0.0, "work_function_eV": 4.91, "binding_within_the_cluster_lifted_off_and_frozen_eV": 2.42, "binding_of_that_frozen_cluster_to_the_slab_eV": 7.21, "distance_to_its_periodic_image_ang": 11.1, "atoms_from_its_middle_ang": ["Sn 1.48 0.05 0.00", "Sn -1.48 -0.05 0.00"], "nearest_slab_atoms_ang": ["W 2.32 1.36 -2.27", "W -2.32 -1.36 -2.27", "W 0.40 -1.36 -2.24", "W -0.40 1.36 -2.23", "W 3.18 -1.29 -2.23", "W -3.18 1.29 -2.23"]}}, "lone_adatom": {"binding_against_the_free_atom_eV": {"r²SCAN+rVV10": 4.69, "RPBE": 3.89, "PBEsol": 4.73}, "in_r²SCAN+rVV10": {"each_atom's_nearest_in_the_slab_ang": ["W 2.75, W 2.75, W 3.10, W 3.10"], "heights_over_the_clean_slab's_highest_atom_but_H_ang": [2.2], "largest_move_of_a_slab_atom_but_H_ang": 0.08, "bader_charge_e": -0.05, "atoms'_Hirshfeld_moments_muB": [0.0], "moment_of_the_cell_muB": 0.0, "work_function_eV": 4.93}}, "free_atom's_unpaired_electrons": {"r²SCAN+rVV10": 2.0, "RPBE": 2.0, "PBEsol": 2.0}, "clean_slab_in_r²SCAN+rVV10": {"work_function_eV": 4.98}, "notes_on_the_results": {"doubts": ["The program questioned the state or energy of the free atom in PBEsol (fractionally_occupied_shell)."]}, "run_times": ["search for a cluster's structures on the learned potential PET-MAD-S v1.6.0, 2 runs (97 to 98 atoms): 118 to 229 s each on 8 vCPUs (Intel Xeon).", "search for a cluster's structures on the learned potential PET-OMat-S v1.0.0, 2 runs (97 to 98 atoms): 97 to 164 s each on 8 vCPUs (Intel Xeon).", "r²SCAN+rVV10 points of a first look at a cluster (first steps chosen on PET-MAD-S v1.6.0, corrected to them), in the DFT code, 3 runs (97 to 98 atoms): 150 to 281 s each on 8 vCPUs (AMD EPYC).", "r²SCAN+rVV10 points of a first look at a cluster (first steps chosen on PET-OMat-S v1.0.0, corrected to them), in the DFT code, 5 runs (97 to 98 atoms): 166 to 326 s each on 8 vCPUs (AMD EPYC, AMD EPYC 9755).", "r²SCAN+rVV10 points that relax a cluster (first steps chosen on PET-OMat-S v1.0.0, corrected to them), in the DFT code, 2 runs (98 atoms): 773 to 1,791 s each on 8 vCPUs (AMD EPYC, AMD EPYC 9755).", "r²SCAN+rVV10 points that relax a cluster, with the search for lower states (first steps chosen on PET-OMat-S v1.0.0, corrected to them), in the DFT code (98 atoms): 912 s on 32 vCPUs (Intel Xeon).", "RPBE points that relax a cluster, with the search for lower states (first steps chosen on PET-OMat-S v1.0.0, corrected to them), in the DFT code (98 atoms): 560 s on 32 vCPUs (AMD EPYC 9755).", "PBEsol points that relax a cluster, with the search for lower states (first steps chosen on PET-OMat-S v1.0.0, corrected to them), in the DFT code (98 atoms): 412 s on 32 vCPUs (Intel Xeon).", "r²SCAN+rVV10 single points of a cluster lifted off its slab, with the search for lower states, in the DFT code (2 atoms): 51 s on 8 vCPUs (AMD EPYC 9755).", "r²SCAN+rVV10 relaxation of a bulk metal in the DFT code (1 atoms): 9 s on 8 vCPUs (AMD EPYC).", "r²SCAN+rVV10 relaxation of a clean slab (96 atoms): 824 s on 16 vCPUs (AMD EPYC).", "test of whether clusters break a slab's bonds, on the learned potential PET-MAD-S v1.6.0 (100 atoms): 73 s on 4 vCPUs (Intel Xeon).", "test of whether clusters break a slab's bonds, on the learned potential PET-OMat-S v1.0.0 (100 atoms): 60 s on 4 vCPUs (Intel Xeon).", "r²SCAN+rVV10 points that relax a cluster, with the search for lower states (first steps chosen on PET-MAD-S v1.6.0, corrected to them), in the DFT code (97 atoms): 760 s on 32 vCPUs (Intel Xeon).", "RPBE relaxation of a bulk metal in the DFT code (1 atoms): 7 s on 8 vCPUs (AMD EPYC).", "RPBE relaxation of a clean slab, 2 runs (96 atoms): 51 to 426 s each on 16 vCPUs (AMD EPYC).", "RPBE points that relax a cluster, with the search for lower states (first steps chosen on PET-MAD-S v1.6.0, corrected to them), in the DFT code (97 atoms): 188 s on 32 vCPUs (Intel Xeon).", "PBEsol relaxation of a bulk metal in the DFT code (1 atoms): 8 s on 8 vCPUs (AMD EPYC).", "PBEsol relaxation of a clean slab, 2 runs (96 atoms): 50 to 368 s each on 16 vCPUs (AMD EPYC).", "PBEsol points that relax a cluster, with the search for lower states (first steps chosen on PET-MAD-S v1.6.0, corrected to them), in the DFT code (97 atoms): 296 s on 32 vCPUs (AMD EPYC 9755).", "r²SCAN+rVV10 single point of a clean slab, with the search for lower states, in the DFT code (96 atoms): 764 s on 16 vCPUs (AMD EPYC).", "r²SCAN+rVV10 states of a free atom in the DFT code (1 atoms): 148 s on 8 vCPUs (AMD EPYC).", "RPBE single point of a clean slab, with the search for lower states, in the DFT code (96 atoms): 435 s on 16 vCPUs (AMD EPYC).", "RPBE states of a free atom in the DFT code (1 atoms): 39 s on 8 vCPUs (AMD EPYC).", "PBEsol single point of a clean slab, with the search for lower states, in the DFT code (96 atoms): 374 s on 16 vCPUs (AMD EPYC).", "PBEsol states of a free atom in the DFT code (1 atoms): 70 s on 8 vCPUs (AMD EPYC)."]}